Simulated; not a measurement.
{"formula": "BaNb2O4", "space_group": "Pbcm", "property": "infrared spectrum", "method": {"name": "r²SCAN, from the harmonic vibrations at Γ and the Born charges", "program": "dft", "known_error": "In our tests of r²SCAN on 200 measured infrared and Raman lines of 41 crystals, half of the frequencies were within 1.6% and nine in ten within 7%, soft ones worst, but no intensity was compared with a measurement."}, "notes": ["By symmetry, the optical modes are 12Ag + 13B1g + 9B2g + 8B3g, seen in Raman spectra alone; 8B1u + 12B2u + 11B3u, seen in infrared spectra alone; and 8Au, seen in neither.", "Only a few kinds of bond are examined in naming a mode's motion, so it may also stretch others.", "The lines are at their harmonic, transverse frequencies. Stability away from Γ wasn't calculated. Intensities are areas, averaged over directions and for a mole of the formula as it's written. A relative one has the largest as 100, and is null where symmetry forbids the line. Brackets give the direction of the field that is absorbed. Only the main shares of the kinetic energy are given."], "values": {"infrared_active_lines": 31, "strongest_line_cm-1": 621, "its_intensity_km_per_mol": 729, "total_intensity_km_per_mol": 2989, "highest_polar_longitudinal_frequency_cm-1": 680, "lines": [{"frequency_cm-1": 33, "symmetry": "B2g", "relative_intensity": null, "raman_active": true, "kinetic_energy": "Nb 75%, O 25%"}, {"frequency_cm-1": 52, "symmetry": "Ag", "relative_intensity": null, "raman_active": true, "kinetic_energy": "Nb 75%, O 23%"}, {"frequency_cm-1": 58, "symmetry": "Au", "relative_intensity": null, "raman_active": false, "kinetic_energy": "Ba 100%"}, {"frequency_cm-1": 71, "symmetry": "B1u (∥ c)", "relative_intensity": 4, "raman_active": false, "kinetic_energy": "Ba 64%, Nb 28%"}, {"frequency_cm-1": 74, "symmetry": "B2u (∥ b)", "relative_intensity": 0, "raman_active": false, "kinetic_energy": "Ba 99%"}, {"frequency_cm-1": 91, "symmetry": "B3u (∥ a)", "relative_intensity": 4, "raman_active": false, "kinetic_energy": "Ba 63%, Nb 29%"}, {"frequency_cm-1": 105, "symmetry": "B1g", "relative_intensity": null, "raman_active": true, "kinetic_energy": "Ba 93%"}, {"frequency_cm-1": 109, "symmetry": "Ag", "relative_intensity": null, "raman_active": true, "kinetic_energy": "Ba 98%"}, {"frequency_cm-1": 112, "symmetry": "B2g", "relative_intensity": null, "raman_active": true, "kinetic_energy": "Ba 95%"}, {"frequency_cm-1": 116, "symmetry": "B3g", "relative_intensity": null, "raman_active": true, "kinetic_energy": "Ba 99%"}, {"frequency_cm-1": 120, "symmetry": "Ag", "relative_intensity": null, "raman_active": true, "kinetic_energy": "Ba 94%"}, {"frequency_cm-1": 124, "symmetry": "B1g", "relative_intensity": null, "raman_active": true, "kinetic_energy": "Ba 98%"}, {"frequency_cm-1": 145, "symmetry": "B1g", "relative_intensity": null, "raman_active": true, "kinetic_energy": "Nb 74%, O 21%"}, {"frequency_cm-1": 182, "symmetry": "B2u (∥ b)", "relative_intensity": 39, "raman_active": false, "kinetic_energy": "Ba 62%, Nb 26%"}, {"frequency_cm-1": 186, "symmetry": "B3u (∥ a)", "relative_intensity": 0, "raman_active": false, "kinetic_energy": "Ba 97%"}, {"frequency_cm-1": 224, "symmetry": "B1u (∥ c)", "relative_intensity": 0, "raman_active": false, "kinetic_energy": "Nb 79%, O 21%"}, {"frequency_cm-1": 229, "symmetry": "B2g", "relative_intensity": null, "raman_active": true, "kinetic_energy": "Nb 78%, O 19%"}, {"frequency_cm-1": 239, "symmetry": "B1u (∥ c)", "relative_intensity": 0, "raman_active": false, "kinetic_energy": "Nb 85%, O 15%"}, {"frequency_cm-1": 240, "symmetry": "B2g", "relative_intensity": null, "raman_active": true, "kinetic_energy": "Nb 84%, O 15%"}, {"frequency_cm-1": 242, "symmetry": "B3u (∥ a)", "relative_intensity": 0, "raman_active": false, "kinetic_energy": "Nb 80%, O 18%"}, {"frequency_cm-1": 247, "symmetry": "Ag", "relative_intensity": null, "raman_active": true, "kinetic_energy": "Nb 79%, O 17%"}, {"frequency_cm-1": 248, "symmetry": "B1g", "relative_intensity": null, "raman_active": true, "kinetic_energy": "Nb 84%"}, {"frequency_cm-1": 251, "symmetry": "B2u (∥ b)", "relative_intensity": 1, "raman_active": false, "kinetic_energy": "Nb 85%"}, {"frequency_cm-1": 263, "symmetry": "Au", "relative_intensity": null, "raman_active": false, "kinetic_energy": "Nb 85%"}, {"frequency_cm-1": 264, "symmetry": "B3g", "relative_intensity": null, "raman_active": true, "kinetic_energy": "Nb 86%"}, {"frequency_cm-1": 269, "symmetry": "B2u (∥ b)", "relative_intensity": 0, "raman_active": false, "kinetic_energy": "Nb 86%"}, {"frequency_cm-1": 269, "symmetry": "B1g", "relative_intensity": null, "raman_active": true, "kinetic_energy": "Nb 87%"}, {"frequency_cm-1": 328, "symmetry": "Au", "relative_intensity": null, "raman_active": false, "kinetic_energy": "Nb 91%"}, {"frequency_cm-1": 328, "symmetry": "B3g", "relative_intensity": null, "raman_active": true, "kinetic_energy": "Nb 91%"}, {"frequency_cm-1": 335, "symmetry": "B2u (∥ b)", "relative_intensity": 0, "raman_active": false, "kinetic_energy": "Nb 94%"}, {"frequency_cm-1": 336, "symmetry": "B1g", "relative_intensity": null, "raman_active": true, "kinetic_energy": "Nb 93%"}, {"frequency_cm-1": 348, "symmetry": "Ag", "relative_intensity": null, "raman_active": true, "kinetic_energy": "Nb 89%"}, {"frequency_cm-1": 348, "symmetry": "B3u (∥ a)", "relative_intensity": 0, "raman_active": false, "kinetic_energy": "Nb 90%"}, {"frequency_cm-1": 394, "symmetry": "B3g", "relative_intensity": null, "raman_active": true, "kinetic_energy": "O 98%", "motion": "stretches Nb–O"}, {"frequency_cm-1": 394, "symmetry": "Au", "relative_intensity": null, "raman_active": false, "kinetic_energy": "O 98%", "motion": "stretches Nb–O"}, {"frequency_cm-1": 399, "symmetry": "B1g", "relative_intensity": null, "raman_active": true, "kinetic_energy": "O 100%", "motion": "stretches Nb–O"}, {"frequency_cm-1": 400, "symmetry": "B2u (∥ b)", "relative_intensity": 0, "raman_active": false, "kinetic_energy": "O 100%", "motion": "stretches Nb–O"}, {"frequency_cm-1": 410, "symmetry": "B1u (∥ c)", "relative_intensity": 0, "raman_active": false, "kinetic_energy": "O 92%", "motion": "stretches Nb–O"}, {"frequency_cm-1": 410, "symmetry": "B2g", "relative_intensity": null, "raman_active": true, "kinetic_energy": "O 91%", "motion": "stretches Nb–O"}, {"frequency_cm-1": 413, "symmetry": "B3g", "relative_intensity": null, "raman_active": true, "kinetic_energy": "O 94%", "motion": "stretches Nb–O"}, {"frequency_cm-1": 413, "symmetry": "Au", "relative_intensity": null, "raman_active": false, "kinetic_energy": "O 94%", "motion": "stretches Nb–O"}, {"frequency_cm-1": 414, "symmetry": "Ag", "relative_intensity": null, "raman_active": true, "kinetic_energy": "O 87%", "motion": "stretches Nb–O"}, {"frequency_cm-1": 415, "symmetry": "B3u (∥ a)", "relative_intensity": 27, "raman_active": false, "kinetic_energy": "O 89%", "motion": "stretches Nb–O"}, {"frequency_cm-1": 418, "symmetry": "B1u (∥ c)", "relative_intensity": 41, "raman_active": false, "kinetic_energy": "O 84%, Nb 16%", "motion": "stretches Nb–O"}, {"frequency_cm-1": 419, "symmetry": "B2u (∥ b)", "relative_intensity": 1, "raman_active": false, "kinetic_energy": "O 91%", "motion": "stretches Nb–O"}, {"frequency_cm-1": 419, "symmetry": "B1g", "relative_intensity": null, "raman_active": true, "kinetic_energy": "O 94%", "motion": "stretches Nb–O"}, {"frequency_cm-1": 420, "symmetry": "B2g", "relative_intensity": null, "raman_active": true, "kinetic_energy": "O 84%, Nb 16%", "motion": "stretches Nb–O"}, {"frequency_cm-1": 434, "symmetry": "Au", "relative_intensity": null, "raman_active": false, "kinetic_energy": "O 96%", "motion": "stretches Nb–O"}, {"frequency_cm-1": 436, "symmetry": "B3g", "relative_intensity": null, "raman_active": true, "kinetic_energy": "O 96%", "motion": "stretches Nb–O"}, {"frequency_cm-1": 440, "symmetry": "B3u (∥ a)", "relative_intensity": 63, "raman_active": false, "kinetic_energy": "O 83%, Nb 17%", "motion": "stretches Nb–O"}, {"frequency_cm-1": 440, "symmetry": "Ag", "relative_intensity": null, "raman_active": true, "kinetic_energy": "O 84%, Nb 16%", "motion": "stretches Nb–O"}, {"frequency_cm-1": 444, "symmetry": "Au", "relative_intensity": null, "raman_active": false, "kinetic_energy": "O 93%", "motion": "stretches Nb–O"}, {"frequency_cm-1": 449, "symmetry": "B3g", "relative_intensity": null, "raman_active": true, "kinetic_energy": "O 93%", "motion": "stretches Nb–O"}, {"frequency_cm-1": 450, "symmetry": "B1u (∥ c)", "relative_intensity": 61, "raman_active": false, "kinetic_energy": "O 88%", "motion": "stretches Nb–O"}, {"frequency_cm-1": 452, "symmetry": "B2g", "relative_intensity": null, "raman_active": true, "kinetic_energy": "O 83%, Nb 17%", "motion": "stretches Nb–O"}, {"frequency_cm-1": 453, "symmetry": "B2g", "relative_intensity": null, "raman_active": true, "kinetic_energy": "O 98%", "motion": "stretches Nb–O"}, {"frequency_cm-1": 454, "symmetry": "B1u (∥ c)", "relative_intensity": 16, "raman_active": false, "kinetic_energy": "O 83%, Nb 17%", "motion": "stretches Nb–O"}, {"frequency_cm-1": 457, "symmetry": "Ag", "relative_intensity": null, "raman_active": true, "kinetic_energy": "O 96%", "motion": "stretches Nb–O"}, {"frequency_cm-1": 458, "symmetry": "B1g", "relative_intensity": null, "raman_active": true, "kinetic_energy": "O 89%", "motion": "stretches Nb–O"}, {"frequency_cm-1": 461, "symmetry": "B2u (∥ b)", "relative_intensity": 0, "raman_active": false, "kinetic_energy": "O 91%", "motion": "stretches Nb–O"}, {"frequency_cm-1": 462, "symmetry": "B3u (∥ a)", "relative_intensity": 0, "raman_active": false, "kinetic_energy": "O 96%", "motion": "stretches Nb–O"}, {"frequency_cm-1": 465, "symmetry": "B2g", "relative_intensity": null, "raman_active": true, "kinetic_energy": "O 84%, Nb 16%", "motion": "stretches Nb–O"}, {"frequency_cm-1": 468, "symmetry": "B1u (∥ c)", "relative_intensity": 7, "raman_active": false, "kinetic_energy": "O 91%", "motion": "stretches Nb–O"}, {"frequency_cm-1": 470, "symmetry": "B1g", "relative_intensity": null, "raman_active": true, "kinetic_energy": "O 96%", "motion": "stretches Nb–O"}, {"frequency_cm-1": 470, "symmetry": "B2u (∥ b)", "relative_intensity": 0, "raman_active": false, "kinetic_energy": "O 97%", "motion": "stretches Nb–O"}, {"frequency_cm-1": 472, "symmetry": "Ag", "relative_intensity": null, "raman_active": true, "kinetic_energy": "O 92%", "motion": "stretches Nb–O"}, {"frequency_cm-1": 475, "symmetry": "B3u (∥ a)", "relative_intensity": 21, "raman_active": false, "kinetic_energy": "O 88%", "motion": "stretches Nb–O"}, {"frequency_cm-1": 499, "symmetry": "B1g", "relative_intensity": null, "raman_active": true, "kinetic_energy": "O 89%", "motion": "stretches Nb–O"}, {"frequency_cm-1": 507, "symmetry": "B3g", "relative_intensity": null, "raman_active": true, "kinetic_energy": "O 95%", "motion": "stretches Nb–O"}, {"frequency_cm-1": 508, "symmetry": "B2u (∥ b)", "relative_intensity": 0, "raman_active": false, "kinetic_energy": "O 90%", "motion": "stretches Nb–O"}, {"frequency_cm-1": 511, "symmetry": "Au", "relative_intensity": null, "raman_active": false, "kinetic_energy": "O 95%", "motion": "stretches Nb–O"}, {"frequency_cm-1": 518, "symmetry": "Ag", "relative_intensity": null, "raman_active": true, "kinetic_energy": "O 91%", "motion": "stretches Nb–O"}, {"frequency_cm-1": 536, "symmetry": "Ag", "relative_intensity": null, "raman_active": true, "kinetic_energy": "O 96%", "motion": "stretches Nb–O"}, {"frequency_cm-1": 536, "symmetry": "B3u (∥ a)", "relative_intensity": 19, "raman_active": false, "kinetic_energy": "O 96%", "motion": "stretches Nb–O"}, {"frequency_cm-1": 546, "symmetry": "B3u (∥ a)", "relative_intensity": 2, "raman_active": false, "kinetic_energy": "O 96%", "motion": "stretches Nb–O"}, {"frequency_cm-1": 553, "symmetry": "B1g", "relative_intensity": null, "raman_active": true, "kinetic_energy": "O 96%", "motion": "stretches Nb–O"}, {"frequency_cm-1": 575, "symmetry": "B2u (∥ b)", "relative_intensity": 0, "raman_active": false, "kinetic_energy": "O 95%", "motion": "stretches Nb–O"}, {"frequency_cm-1": 621, "symmetry": "B2u (∥ b)", "relative_intensity": 100, "raman_active": false, "kinetic_energy": "O 74%, Nb 26%", "motion": "stretches Nb–O"}, {"frequency_cm-1": 637, "symmetry": "Ag", "relative_intensity": null, "raman_active": true, "kinetic_energy": "O 100%", "motion": "stretches Nb–O"}, {"frequency_cm-1": 638, "symmetry": "B3u (∥ a)", "relative_intensity": 0, "raman_active": false, "kinetic_energy": "O 98%", "motion": "stretches Nb–O"}, {"frequency_cm-1": 682, "symmetry": "B1g", "relative_intensity": null, "raman_active": true, "kinetic_energy": "O 80%, Nb 20%", "motion": "stretches Nb–O"}]}, "structure": {"cell": {"a": 5.12, "b": 13.248, "c": 5.907}, "sites": [["Ba", "4d", 0.2085, 0.0038, 0.25], ["Nb", "4c", 0.3481, 0.25, 0], ["Nb", "4d", 0.1533, 0.748, 0.25], ["O", "4d", 0.4815, 0.6519, 0.25], ["O", "4d", 0.4882, 0.8451, 0.25], ["O", "8e", 0.0127, 0.1513, 0.5045]], "relaxed_in": "r²SCAN", "starting_structure": "a guess, made by putting other elements into another crystal's structure, and relaxing or resizing it with learned potentials"}, "ground_state": {"method": "r²SCAN", "program": "dft", "energy_above_hull_meV_per_atom": 44, "magnetic_order": "none"}, "notes_on_the_results": {"notes": ["The Born charges, as means over directions and each element's atoms, are 3.10 for Ba, 2.08 for Nb and −1.81 for O. A line's dipole needn't follow from the mean Born charges, since their principal values run from 2.03 to 5.11 for Ba, from 1.07 to 2.69 for Nb and from −2.22 to −1.48 for O.", "The remaining notes are on the crystal's structure and ground state.", "At its size, the gap in r²SCAN is typically 20 to 40% too narrow, by our tests, and can be under half the real one."]}, "run_times": {"this_property": ["r²SCAN DFPT Γ-point phonons, permittivity and Born charges with their ground state (28 atoms, 60 k-points, further k-points of its own for the field's response): 2.8 min on 16 vCPUs (AMD EPYC)."]}}